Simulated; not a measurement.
{"material": "P2₁/m ZrSe₃(001) on P-3m1 SrMg₂As₂(0001)", "family": "junctions of semiconductors and insulators", "design": {"substrate": "SrMg2As2", "film": "ZrSe3", "fit": 1}, "method": "One abrupt interface between two stoichiometric slabs in vacuum, at 0 K, with the film strained to the substrate. Each crystal was relaxed beforehand in r²SCAN+rVV10 in VASP. The learned potential PET-MAD ranked its faces and endings, and with D3 chose the arrangement, and but for a ferromagnet set the film's thinning and inner displacements and each slab's far face, which DFT holds as they are. r²SCAN+rVV10 in our DFT code (PAW, 480 eV, dipole correction) relaxed up to 6 Å on each side of the interface, and the same atoms of each slab alone, for up to three pairs of endings. The values are those of the pair with the highest work of separation less what its two cuts cost in the potential. Band edges are those of the unstrained bulk crystals in HSE06, plus any spin–orbit shift from r²SCAN in VASP, lined up by the atoms' potentials in each slab's middle, and followed to the interface along any field there.", "check_against_measurements": {"summary": "The valence offsets were compared with published measurements on 103 pairs, whatever face was measured, and the conduction offsets on 40, many of them derived from measured gaps. They were 0.91 and 0.93 eV off (root mean square). Half of the valence offsets were within 0.38 eV, but 19 missed by over 1 eV, and the worst by 3.9 eV. Sorted afterwards, those with a face that is said to be made neutral by a partly filled plane, or with a warning of a field, did no better than predicting no change, and those with a gap of over 6 eV were about 1.2 eV off. The work and the dipole are unchecked. About a fifth of the library was added after this comparison: most of its magnets, ordered alloys and semimetals, every crystal of over 24 atoms, and those with Pr, Nd or a noble gas.", "properties": {"valence offset": {"bar": "missed, with a mean error in a change of 0.92 eV, against a bar of 0.35 and 1.76 for predicting no change", "least_change_taken_as_resolved": "0.95 eV"}, "conduction offset": {"bar": "missed, with a mean error in a change of 0.70 eV, against a bar of 0.35 and 1.42 for predicting no change", "least_change_taken_as_resolved": "0.95 eV"}}}, "warnings": ["Nothing tests whether the two crystals would react, or whether this interface could be grown. Other faces, endings or oxygen contents can give very different values."], "caution": "Some of these results are doubtful; see the notes after them.", "substrate": {"formula": "SrMg2As2", "space_group": "P-3m1", "lattice_lengths_A": [4.402, 4.402, 7.389], "face": "(0001)", "cells_in_the_ending": 1, "outer_planes_before_relaxing": "Mg, As at 0.8 Å, Sr at 2.7 Å", "hse06_gap_eV": 1.86, "spin_orbit_coupling_included": true, "bare_ionisation_energy_eV": 4.18, "bare_electron_affinity_eV": 2.33}, "film": {"formula": "ZrSe3", "space_group": "P2_1/m", "lattice_lengths_A": [5.418, 3.761, 9.544], "face": "(001)", "cells_in_the_ending": 1, "outer_planes_before_relaxing": "Se₂, Zr at 1.7 Å, Se at 2.6 Å", "hse06_gap_eV": 0.95, "spin_orbit_coupling_included": true, "bare_ionisation_energy_eV": 5.72, "bare_electron_affinity_eV": 4.78}, "fit": "4 cells of ZrSe₃(001) on 5 of SrMg₂As₂(0001), with [010] along [1-100], in 83.9 Å² and 171 atoms; the film is strained by +1.6% and +1.4% in the plane and −0.2% along its normal", "values": {"valence_offset_eV": -0.19, "conduction_offset_eV": -1.1, "work_of_separation_J_per_m2": 0.57, "shortest_distance_across_A": 2.65, "interface_dipole_eV": 1.35, "alignment": "staggered (type II), with the lower conduction edge in ZrSe₃ and the higher valence edge in SrMg₂As₂"}, "standard_errors": {}, "definitions": {"valence_offset_eV": "The film's valence edge less the substrate's.", "conduction_offset_eV": "The film's conduction edge less the substrate's.", "work_of_separation_J_per_m2": "The energy to part the interface into two relaxed slabs, with the film still strained.", "shortest_distance_across_A": "The shortest distance between an atom of the substrate and one of the film.", "interface_dipole_eV": "How far joining raises the film's levels against the substrate's, from where a common vacuum level puts them."}, "search": ["the learned potential PET-MAD, with D3's dispersion, relaxed 32 placings, and has a work of separation of 0.69 J/m² for this one", "SrMg₂As₂ ends, before relaxing and in one cell of its face, in Mg, As at 0.8 Å, Sr at 2.7 Å", "ZrSe₃ ends, before relaxing and in one cell of its face, in Se₂, Zr at 1.7 Å, Se at 2.6 Å"], "other_endings": [], "bonding": "shortest distance across 2.65 Å (Se–Mg, the film's atom first); contacts within 1.17 times their covalent radii and 0.7 Å of both atoms' shortest: Se–Mg 7.2 per nm² at 2.65–2.88 Å", "structure": {"cell_A": [[0.0, 7.624, 0.0], [-11.005, -3.812, 0.0], [0.0, 0.0, 61.44]], "symbols": "Mg As Sr As Mg Mg As Sr As Mg Mg As Sr As Mg Mg As Sr As Mg Mg As Sr As Mg Mg As Sr As Mg Mg As Sr As Mg Mg As Sr As Mg Mg As Sr As Mg Mg As Sr As Mg Mg As Sr As Mg Mg As Sr As Mg Mg As Sr As Mg Mg As Sr As Mg Mg As Sr As Mg Se Se Zr Se Se Zr Se Se Se Se Zr Se Se Zr Se Se Se Se Zr Se Se Zr Se Se Se Se Zr Se Se Zr Se Se Se Se Zr Se Se Zr Se Se Se Se Zr Se Se Zr Se Se Se Se Zr Se Se Zr Se Se Se Se Zr Se Se Zr Se Se Se Se Zr Se Se Zr Se Se Se Se Zr Se Se Zr Se Se Se Se Zr Se Se Zr Se Se Se Se Zr Se Se Zr Se Se", "substrate_atoms": 75, "positions_from_the_learned_potential_A": [[-6.61, 1.27, 6.85], [-8.81, 2.54, 7.44], [-8.8, 0.0, 9.45], [-6.6, 1.27, 11.37], [-8.8, 2.54, 12.18], [-6.6, 1.27, 14.07], [-8.8, 2.54, 14.88], [-8.8, -0.0, 16.82], [-6.6, 1.27, 18.76], [-8.8, 2.54, 19.56], [-6.6, 1.27, 21.46], [-8.8, 2.54, 22.23], [-8.8, -0.0, 24.23], [-6.59, 1.26, 26.06], [-8.79, 2.54, 26.85], [-2.21, 1.27, 6.85], [-4.4, 2.54, 7.44], [-4.4, 0.0, 9.45], [-2.2, 1.27, 11.37], [-4.4, 2.54, 12.18], [-2.2, 1.27, 14.07], [-4.4, 2.54, 14.88], [-4.4, -0.0, 16.82], [-2.2, 1.27, 18.76], [-4.4, 2.54, 19.56], [-2.2, 1.27, 21.46], [-4.4, 2.54, 22.22], [-4.4, 0.01, 24.24], [-2.2, 1.27, 26.07], [-4.39, 2.58, 27.05], [-4.41, 5.09, 6.85], [-6.61, -1.27, 7.44], [-6.6, 3.82, 9.45], [-4.4, 5.08, 11.37], [-6.6, -1.27, 12.18], [-4.4, 5.08, 14.07], [-6.6, -1.27, 14.88], [-6.6, 3.81, 16.82], [-4.4, 5.08, 18.76], [-6.6, -1.27, 19.56], [-4.4, 5.08, 21.46], [-6.6, -1.27, 22.23], [-6.59, 3.81, 24.23], [-4.41, 5.07, 26.02], [-6.59, -1.26, 26.92], [-8.81, -2.54, 6.85], [-0.0, 2.54, 7.44], [-11.0, -3.81, 9.45], [-8.8, -2.54, 11.37], [-0.0, 2.54, 12.18], [-8.8, -2.54, 14.07], [-0.0, 2.54, 14.88], [0.0, 0.0, 16.82], [-8.8, -2.54, 18.76], [-0.0, 2.54, 19.56], [-8.8, -2.54, 21.46], [-0.0, 2.54, 22.23], [-0.0, 0.01, 24.23], [-8.79, -2.54, 26.04], [-10.98, -1.27, 26.92], [-0.0, 5.09, 6.85], [-2.2, 6.36, 7.44], [-2.2, 3.82, 9.45], [-0.0, 5.08, 11.37], [-2.2, 6.35, 12.18], [-0.0, 5.08, 14.07], [-2.2, 6.35, 14.88], [-2.2, 3.81, 16.82], [-0.0, 5.08, 18.76], [-2.2, 6.35, 19.56], [-0.0, 5.08, 21.46], [-2.2, 6.35, 22.23], [-2.21, 3.8, 24.23], [-0.01, 5.08, 26.04], [-2.23, 6.36, 26.88], [-10.75, 0.93, 54.58], [-2.91, 4.76, 54.59], [-4.08, -0.97, 52.96], [-1.33, 6.66, 51.99], [-4.08, 4.75, 50.99], [-1.33, 4.75, 50.04], [-2.51, 6.74, 48.42], [-0.17, 6.57, 48.38], [-3.98, 4.83, 45.16], [-1.64, 4.66, 45.13], [-2.82, -0.97, 43.51], [-0.07, 6.66, 42.56], [-2.83, 4.75, 41.54], [-0.07, 4.75, 40.59], [-1.25, 6.74, 38.97], [-4.42, -1.06, 38.93], [-2.72, 4.83, 35.72], [-0.39, 4.66, 35.68], [-1.57, 6.65, 34.06], [-4.32, -0.96, 33.04], [-1.57, 4.76, 32.11], [-4.32, 4.7, 31.09], [-0.01, 6.69, 29.58], [-3.13, -0.98, 29.52], [-5.25, 0.93, 54.58], [-8.41, 0.95, 54.59], [-9.58, 2.84, 52.96], [-6.83, 2.85, 51.99], [-9.58, 0.94, 50.99], [-6.83, 0.94, 50.04], [-8.01, 2.93, 48.42], [-5.68, 2.76, 48.38], [-9.48, 1.02, 45.16], [-7.14, 0.85, 45.13], [-8.32, 2.84, 43.51], [-5.57, 2.84, 42.56], [-8.33, 0.94, 41.54], [-5.58, 0.94, 40.59], [-6.76, 2.93, 38.97], [-9.93, 2.76, 38.93], [-8.23, 1.02, 35.72], [-5.89, 0.85, 35.68], [-7.07, 2.84, 34.06], [-9.8, 2.84, 33.06], [-7.07, 0.94, 32.12], [-9.83, 0.9, 31.09], [-5.66, 2.85, 29.57], [-8.55, 2.82, 29.53], [-10.75, -2.88, 54.58], [-2.91, 0.95, 54.59], [-4.08, 2.84, 52.96], [-1.33, 2.85, 51.99], [-4.08, 0.94, 50.99], [-1.33, 0.94, 50.04], [-2.51, 2.93, 48.42], [-0.17, 2.76, 48.38], [-3.98, 1.02, 45.16], [-1.64, 0.85, 45.13], [-2.82, 2.84, 43.51], [-0.07, 2.84, 42.56], [-2.83, 0.94, 41.54], [-0.07, 0.94, 40.59], [-1.25, 2.93, 38.97], [-4.42, 2.76, 38.93], [-2.72, 1.02, 35.72], [-0.39, 0.85, 35.68], [-1.57, 2.84, 34.06], [-4.31, 2.84, 33.09], [-1.57, 0.92, 32.12], [-4.31, 0.99, 31.08], [-0.31, 2.83, 29.57], [-2.88, 2.85, 29.56], [-5.25, 4.74, 54.58], [-8.41, -2.87, 54.59], [-9.58, -0.97, 52.96], [-6.83, -0.97, 51.99], [-9.58, -2.88, 50.99], [-6.83, 4.75, 50.04], [-8.01, -0.88, 48.42], [-5.68, -1.06, 48.38], [-9.48, -2.79, 45.16], [-7.14, 4.66, 45.13], [-8.32, -0.97, 43.51], [-5.57, -0.97, 42.56], [-8.33, -2.88, 41.54], [-5.58, 4.75, 40.59], [-6.76, -0.88, 38.97], [-9.93, -1.06, 38.93], [-8.23, -2.79, 35.72], [-5.89, 4.66, 35.68], [-7.07, -0.97, 34.06], [-9.84, -0.97, 33.09], [-7.07, 4.75, 32.12], [-9.82, -2.83, 31.1], [-5.58, -0.97, 29.54], [-8.51, -0.95, 29.6]], "relaxed_positions_A": [[-6.61, 1.27, 6.85], [-8.81, 2.54, 7.44], [-8.8, 0.0, 9.45], [-6.6, 1.27, 11.37], [-8.8, 2.54, 12.18], [-6.6, 1.27, 14.07], [-8.8, 2.54, 14.88], [-8.8, 0.0, 16.82], [-6.6, 1.27, 18.76], [-8.8, 2.54, 19.56], [-6.6, 1.27, 21.46], [-8.81, 2.54, 22.24], [-8.8, -0.0, 24.23], [-6.6, 1.26, 26.11], [-8.82, 2.56, 26.98], [-2.21, 1.27, 6.85], [-4.4, 2.54, 7.44], [-4.4, 0.0, 9.45], [-2.2, 1.27, 11.37], [-4.4, 2.54, 12.18], [-2.2, 1.27, 14.07], [-4.4, 2.54, 14.88], [-4.4, 0.0, 16.82], [-2.2, 1.27, 18.76], [-4.4, 2.54, 19.56], [-2.2, 1.27, 21.46], [-4.4, 2.54, 22.24], [-4.41, 0.01, 24.24], [-2.2, 1.27, 26.1], [-4.4, 2.6, 27.1], [-4.41, 5.09, 6.85], [-6.61, -1.27, 7.44], [-6.6, 3.82, 9.45], [-4.4, 5.08, 11.37], [-6.6, -1.27, 12.18], [-4.4, 5.08, 14.07], [-6.6, -1.27, 14.88], [-6.6, 3.81, 16.82], [-4.4, 5.08, 18.76], [-6.6, -1.27, 19.56], [-4.4, 5.08, 21.46], [-6.6, -1.27, 22.24], [-6.6, 3.8, 24.23], [-4.41, 5.07, 26.06], [-6.59, -1.24, 27.03], [-8.81, -2.54, 6.85], [-0.0, 2.54, 7.44], [-11.0, -3.81, 9.45], [-8.8, -2.54, 11.37], [0.0, 2.54, 12.18], [-8.8, -2.54, 14.07], [0.0, 2.54, 14.88], [0.0, 0.0, 16.82], [-8.8, -2.54, 18.76], [0.0, 2.54, 19.56], [-8.8, -2.54, 21.46], [-0.0, 2.54, 22.25], [-0.0, -0.0, 24.23], [-8.79, -2.54, 26.08], [-11.0, -1.25, 26.97], [-0.0, 5.09, 6.85], [-2.2, 6.36, 7.44], [-2.2, 3.82, 9.45], [0.0, 5.08, 11.37], [-2.2, 6.35, 12.18], [0.0, 5.08, 14.07], [-2.2, 6.35, 14.88], [-2.2, 3.81, 16.82], [0.0, 5.08, 18.76], [-2.2, 6.35, 19.56], [0.0, 5.08, 21.46], [-2.2, 6.36, 22.24], [-2.21, 3.81, 24.23], [-0.02, 5.08, 26.08], [-2.24, 6.38, 26.99], [-10.75, 0.92, 54.62], [-2.91, 4.75, 54.62], [-4.08, -0.97, 53.0], [-1.33, 6.65, 52.02], [-4.08, 4.74, 51.03], [-1.33, 4.74, 50.07], [-2.51, 6.74, 48.45], [-0.18, 6.56, 48.41], [-3.98, 4.82, 45.2], [-1.64, 4.66, 45.16], [-2.82, -0.98, 43.54], [-0.07, 6.65, 42.59], [-2.83, 4.74, 41.57], [-0.07, 4.74, 40.62], [-1.25, 6.74, 39.01], [-4.42, -1.06, 38.96], [-2.72, 4.82, 35.75], [-0.39, 4.66, 35.71], [-1.57, 6.65, 34.09], [-4.32, -0.97, 33.1], [-1.57, 4.74, 32.15], [-4.32, 4.73, 31.13], [-0.1, 6.66, 29.61], [-3.0, -0.98, 29.59], [-5.25, 0.92, 54.62], [-8.42, 0.94, 54.62], [-9.58, 2.84, 53.0], [-6.83, 2.84, 52.02], [-9.58, 0.93, 51.03], [-6.83, 0.93, 50.07], [-8.01, 2.92, 48.45], [-5.68, 2.75, 48.41], [-9.48, 1.01, 45.2], [-7.15, 0.84, 45.16], [-8.32, 2.84, 43.54], [-5.57, 2.84, 42.59], [-8.33, 0.93, 41.57], [-5.58, 0.93, 40.62], [-6.76, 2.92, 39.01], [-9.93, 2.75, 38.96], [-8.23, 1.01, 35.75], [-5.89, 0.84, 35.71], [-7.07, 2.84, 34.09], [-9.81, 2.84, 33.12], [-7.07, 0.93, 32.15], [-9.83, 0.93, 31.13], [-5.67, 2.84, 29.6], [-8.48, 2.83, 29.6], [-10.75, -2.89, 54.62], [-2.91, 0.94, 54.62], [-4.08, 2.84, 53.0], [-1.33, 2.84, 52.02], [-4.08, 0.93, 51.03], [-1.33, 0.93, 50.07], [-2.51, 2.92, 48.45], [-0.18, 2.75, 48.41], [-3.98, 1.01, 45.2], [-1.64, 0.84, 45.16], [-2.82, 2.84, 43.54], [-0.07, 2.84, 42.59], [-2.83, 0.93, 41.57], [-0.07, 0.93, 40.62], [-1.25, 2.92, 39.01], [-4.42, 2.75, 38.96], [-2.72, 1.01, 35.75], [-0.39, 0.84, 35.71], [-1.57, 2.84, 34.09], [-4.32, 2.84, 33.12], [-1.57, 0.93, 32.15], [-4.32, 0.96, 31.12], [-0.18, 2.82, 29.6], [-2.98, 2.85, 29.59], [-5.25, 4.73, 54.62], [-8.42, -2.87, 54.62], [-9.58, -0.97, 53.0], [-6.83, -0.97, 52.02], [-9.58, -2.88, 51.03], [-6.83, 4.74, 50.07], [-8.01, -0.89, 48.45], [-5.68, -1.06, 48.41], [-9.48, -2.8, 45.2], [-7.15, 4.66, 45.16], [-8.32, -0.98, 43.54], [-5.57, -0.97, 42.59], [-8.33, -2.88, 41.57], [-5.58, 4.74, 40.62], [-6.76, -0.89, 39.01], [-9.93, -1.06, 38.96], [-8.23, -2.8, 35.75], [-5.89, 4.66, 35.71], [-7.07, -0.98, 34.09], [-9.83, -0.98, 33.12], [-7.07, 4.74, 32.15], [-9.82, -2.88, 31.14], [-5.64, -0.98, 29.6], [-8.53, -0.96, 29.61]], "largest_force_eV_per_A": 0.065}, "notes_on_the_results": {"warnings": ["The joined cell has next to no gap in r²SCAN, so the offsets depend on how the states there are filled."]}, "run_times": ["structure search with the learned potential PET-MAD and D3 (171 atoms): 174 s on 16 vCPUs (AMD EPYC).", "r²SCAN+rVV10 potentials and edges of a bulk crystal in our DFT code, 2 runs (5 to 8 atoms): 5 to 10 s each on 16 vCPUs (AMD EPYC).", "HSE06 band edges of a bulk crystal in our DFT code, 2 runs (5 to 8 atoms): 9 to 12 s each on 16 vCPUs (AMD EPYC).", "r²SCAN+rVV10 relaxation of a slab in our DFT code, 3 runs (75 to 171 atoms): 35 to 763 s each on 16 vCPUs (AMD EPYC, Intel Xeon).", "r²SCAN+rVV10 single point of a slab in our DFT code, 3 runs (75 to 171 atoms): 45 to 437 s each on 16 vCPUs (AMD EPYC, Intel Xeon)."]}